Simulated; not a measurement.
{"property": "how strain changes a point defect's energies", "host": "monoclinic ZrO2", "formula": "ZrO2", "defect": "Cl on a site of O paired with Sc on a site of Zr", "symbol": "Cl_O–Sc_Zr", "method": "Plane-wave PAW DFT, in a supercell of 144 sites with one k-point away from Γ, Gaussian smearing of 0.01 eV and no symmetry, at 0 K and without vibrations, dispersion or spin–orbit coupling. Each charge starts from its own lowest site, structure and spin, which a search of many sites, rebonded shapes and random moves had found in r²SCAN and HSE06, without strain and with an older build. HSE06 relaxed the atoms to 0.005 eV/Å without strain, and to 0.01 at each strain of the series. DD-r²SCAN and r²SCAN each moved the atoms again, without strain. Each method has its own lattice and elastic constants, and its cutoff's middle is 510 eV in HSE06, 570 eV in DD-r²SCAN and 570 eV in r²SCAN. DD-r²SCAN is a dielectric-dependent global hybrid on r²SCAN, whose 20.6% of exact exchange is the inverse of r²SCAN's optical permittivity. Each relaxed cell was searched for lower electronic states, with an open shell's net spin held. A strained one starts from the unstrained structure and magnetic order, so another form may come lower under strain. Dipoles come from the stress less the perfect supercell's, averaged over the defect's own symmetry. Charged formation energies have Kumagai and Oba's correction, with r²SCAN's static permittivity and its slope in the strain. Their dipoles take the band edge's own slope, in place of the program's estimated offset.", "known_error": "Against measurements, and as a share of their mean size, HSE06 missed the volumes of 12 dopants in Si, Ge, GaAs and diamond by 20% on average, the pressure shifts of 16 levels in Si, Ge, GaAs and InP by 19%, and the traceless dipoles of 6 defects in Si and diamond by 26%, with every clear sign right. Most of those levels' shifts are largely the band's own. No other host was checked, and so no oxide or nitride.", "definitions": "Strain and stress are positive in tension. The conventional cell's a lies along x and its b in the plane of x and y, and tensors are listed as xx, yy, zz, yz, xz and xy. The elastic dipole is minus the formation energy's slope in the strain, with the atoms' chemical potentials fixed. The relaxation volume is that energy's slope in the pressure, where 1 Å³ is 6.24 meV/GPa. It's the crystal's change of volume at a fixed number of sites. An atom's listed neighbours are only its nearest, and may leave out bonds that are over about a tenth longer. A charged defect's values depend on where its electrons go, and have the Fermi level tied to the valence band's top unless they name the conduction band. Where a strain splits either edge, dipoles and slopes take its mean, while the series takes the highest valence state and the lowest conduction one. Under biaxial strain the crystal is a film on the named plane with a free face, and under uniaxial stress a bar along the named direction with free sides, both by linear elasticity. The values hold only for the printed form and its copies under the host's symmetry. Any form on an unlike site or along an unlike bond wasn't strained, though it can lie close in energy and have slopes of the other sign.", "notes": ["By the search it can also take the charge +4, at which it wasn't strained.", "All the methods share a supercell and k-point that needn't have the host's symmetry. Where an unpaired electron has nearly equal orbitals to choose from, that can pick one or turn the dipole.", "At a biaxial strain of -2% in HSE06, the charge 0 may have changed its form, as an atom moved 1.05 Å and its energy is 90 meV lower than the stresses account for.", "In HSE06 the charge -1 has a carrier that is only weakly bound, and spreads over many atoms. Its dipole's shape and axis may follow the supercell and its k-point, so those, its slopes and its series away from pure pressure are unreliable in every method.", "At a biaxial strain of -2% in HSE06, the charge -1 may have changed its form, as an atom moved 0.94 Å."], "host_crystal": {"space_group": "P2_1/c", "a_b_c_Å": {"HSE06": [5.15, 5.197, 5.323], "DD-r²SCAN": [5.135, 5.199, 5.305], "r²SCAN": [5.153, 5.225, 5.33]}, "β_in_HSE06_degrees": 99.6, "volume_per_atom_Å3": {"HSE06": 11.71, "DD-r²SCAN": 11.65, "r²SCAN": 11.8}, "bulk_modulus_GPa": {"HSE06": 203, "DD-r²SCAN": 185, "r²SCAN": 176}, "elastic_constants_in_HSE06_GPa": {"C11": 344, "C12": 177, "C13": 107, "C15": 45, "C22": 393, "C23": 170, "C25": -6, "C33": 293, "C35": 1, "C44": 87, "C46": -10, "C55": 92, "C66": 130}, "band_gap_eV": {"HSE06": 5.3, "DD-r²SCAN": 6.02, "r²SCAN": 4.15}, "gap_under_pressure_meV_per_GPa": {"HSE06": -3.6, "DD-r²SCAN": 1.9, "r²SCAN": 0.8}, "dipole_to_add_per_unit_charge_for_the_conduction_band_in_HSE06_eV": [0.1, 3.7, -3.5, 0.0, -2.1, 0.0]}, "states": [{"charge": 2, "net_spin_μB": 0, "structure_in_HSE06": {"point_group_within_0.1_Å": "1", "in_words": "One Sc has 5 O at 1.98 to 2.16 Å, 1 O at 2.37 Å and 1 Cl at 2.45 Å, and lies 0.46 Å from a site of Zr, which in the perfect crystal has 7 neighbours at a mean 2.15 Å. One Cl lies between the sites, with 1 O at 1.66 Å. A site of O, which in the perfect crystal has 3 neighbours at a mean 2.08 Å, is empty, with 2 Zr at 2.27 to 2.30 Å and 1 Sc at 2.42 Å from its middle. The host's other largest moves are O by 0.32 Å.", "nearest_atoms_Å": ["Sc -1.46 -0.39 0.30", "Cl 0.73 -0.25 -0.77", "O 0.28 -1.81 -0.42", "O -2.74 -1.59 1.24", "O -2.20 1.14 1.45", "O -1.79 1.09 -1.19", "O -0.30 -0.98 1.99", "O -2.12 -1.50 -1.43", "O 2.71 1.13 1.33", "Zr 1.44 -0.08 2.51", "Zr 2.02 2.38 -0.31"]}, "Bader_charges_and_volumes_in_HSE06": "Sc +2.11 e and 8.2 Å³; Cl +0.11 e and 16.2 Å³; the perfect host's O -1.36 e and 12.7 Å³; the perfect host's Zr +2.73 e and 9.8 Å³", "elastic_dipole_eV": {"HSE06": [6.9, 12.3, 9.1, 2.2, 0.1, -1.3], "DD-r²SCAN": [5.6, 12.4, 6.3, 2.1, 0.4, -1.2], "r²SCAN": [6.2, 11.1, 6.8, 2.2, 0.4, -1.3]}, "relaxation_volume_Å3": {"HSE06": 6.8, "DD-r²SCAN": 5.1, "r²SCAN": 5.9}, "relaxation_volume_with_the_Fermi_level_at_the_conduction_band_Å3": {"HSE06": 5.7, "DD-r²SCAN": 5.8, "r²SCAN": 6.2}, "slopes_of_the_formation_energy": {"meV_per_%_of_biaxial_strain": {"(0 0 1)": {"HSE06": -105, "DD-r²SCAN": -114, "r²SCAN": -102}}, "meV_per_%_of_strain_under_uniaxial_stress": {"[1 0 0]": {"HSE06": -7, "DD-r²SCAN": 3, "r²SCAN": -9}}}}, {"charge": 0, "net_spin_μB": 0, "structure_in_HSE06": {"point_group_within_0.1_Å": "1", "in_words": "One Sc has 5 O at 2.01 to 2.21 Å and 1 Cl at 2.39 Å, and lies 0.43 Å from a site of Zr, which in the perfect crystal has 7 neighbours at a mean 2.15 Å. One Cl has 1 Sc at 2.39 Å, 2 Zr at 2.42 to 2.55 Å and 5 O at 2.67 to 2.88 Å, and lies 0.51 Å from a site of O, which in the perfect crystal has 3 neighbours at a mean 2.08 Å. The host's other largest moves are O by 0.33 Å and Zr by 0.31 Å.", "nearest_atoms_Å": ["Sc 0.57 1.02 -0.25", "Cl -0.58 -1.00 0.28", "O 1.63 2.35 -1.32", "O -1.28 1.82 -0.39", "O 1.16 2.21 1.34", "O 2.05 -0.37 -1.04", "O -0.22 0.21 -2.15", "Zr -2.76 -2.06 0.38", "Zr 0.03 -1.53 2.70", "O 1.58 -0.42 1.72", "O -1.44 -3.52 -0.29", "O -1.78 -2.57 2.25", "O 1.08 -3.06 1.41"]}, "Bader_charges_and_volumes_in_HSE06": "Sc +2.13 e and 8.2 Å³; Cl -0.70 e and 19.3 Å³", "elastic_dipole_eV": {"HSE06": [10.2, 14.3, 4.6, -5.0, 2.7, 7.2], "DD-r²SCAN": [8.7, 13.7, 1.9, -4.6, 2.8, 7.4], "r²SCAN": [8.3, 12.9, 1.9, -4.2, 2.7, 7.1]}, "relaxation_volume_Å3": {"HSE06": 6.0, "DD-r²SCAN": 3.5, "r²SCAN": 3.7}, "slopes_of_the_formation_energy": {"meV_per_%_of_biaxial_strain": {"(0 0 1)": {"HSE06": -189, "DD-r²SCAN": -195, "r²SCAN": -184}}, "meV_per_%_of_strain_under_uniaxial_stress": {"[1 0 0]": {"HSE06": -25, "DD-r²SCAN": -10, "r²SCAN": -12}}}}, {"charge": -1, "net_spin_μB": 1, "structure_in_HSE06": {"point_group_within_0.04_Å": "1", "in_words": "One Sc has 5 O at 2.02 to 2.22 Å, 1 Cl at 2.39 Å and 1 O at 2.59 Å, and lies 0.40 Å from a site of Zr, which in the perfect crystal has 7 neighbours at a mean 2.15 Å. One Cl has 1 Sc at 2.39 Å, 2 Zr at 2.44 to 2.56 Å and 5 O at 2.69 to 2.88 Å, and lies 0.54 Å from a site of O, which in the perfect crystal has 3 neighbours at a mean 2.08 Å. The host's other largest moves are Zr by 0.37 Å and O by 0.33 Å. The largest moments, in μB, are 0.39 on Zr.", "nearest_atoms_Å": ["Sc 0.58 1.03 -0.22", "Cl -0.59 -1.00 0.25", "O 1.64 2.38 -1.30", "O -1.27 1.84 -0.37", "O 1.17 2.24 1.35", "O 2.07 -0.34 -1.04", "O -0.20 0.25 -2.15", "Zr -2.77 -2.09 0.41", "Zr 0.03 -1.50 2.68", "O 1.58 -0.38 1.71", "O -1.37 -3.53 -0.33", "O -1.77 -2.56 2.26", "O 1.10 -3.03 1.41"]}, "Bader_charges_and_volumes_in_HSE06": "Sc +2.13 e and 8.2 Å³; Cl -0.71 e and 19.4 Å³", "elastic_dipole_eV": {"HSE06": [13.1, 14.3, 4.3, -4.2, 0.1, 4.6], "DD-r²SCAN": [12.8, 13.6, 4.1, -3.9, 0.0, 4.5], "r²SCAN": [11.9, 13.1, 3.1, -3.7, 0.2, 5.1]}, "relaxation_volume_Å3": {"HSE06": 7.2, "DD-r²SCAN": 6.8, "r²SCAN": 6.4}, "relaxation_volume_with_the_Fermi_level_at_the_conduction_band_Å3": {"HSE06": 7.8, "DD-r²SCAN": 6.5, "r²SCAN": 6.2}, "slopes_of_the_formation_energy": {"meV_per_%_of_biaxial_strain": {"(0 0 1)": {"HSE06": -233, "DD-r²SCAN": -223, "r²SCAN": -218}}, "meV_per_%_of_strain_under_uniaxial_stress": {"[1 0 0]": {"HSE06": -68, "DD-r²SCAN": -67, "r²SCAN": -60}}}}], "levels": [{"transition": "(+2/0)", "notes": ["These charges' lowest forms are different centres, on unlike sites, along unlike axes or with their parts exchanged. So this level and its shifts hold only if the defect can move from one to the other."], "above_the_valence_band_eV": {"HSE06": 0.92, "DD-r²SCAN": 1.18, "r²SCAN": 0.15}, "growth_of_its_distance_from_the_valence_band_meV_per_GPa": {"HSE06": -3, "DD-r²SCAN": -5, "r²SCAN": -7}, "growth_of_its_distance_from_the_conduction_band_meV_per_GPa": {"HSE06": -1, "DD-r²SCAN": 7, "r²SCAN": 8}}, {"transition": "(0/-1)", "notes": ["In r²SCAN it lies outside the gap."], "above_the_valence_band_eV": {"HSE06": 5.02, "DD-r²SCAN": 5.47, "r²SCAN": 4.18}, "growth_of_its_distance_from_the_valence_band_meV_per_GPa": {"HSE06": 8, "DD-r²SCAN": 21, "r²SCAN": 17}, "growth_of_its_distance_from_the_conduction_band_meV_per_GPa": {"HSE06": -11, "DD-r²SCAN": -19, "r²SCAN": -16}}], "agreement_of_the_methods": "Each of the defect's volumes and slopes has 3 methods. Of the 15 that aren't close to zero, they differ on the sign of 2 (the uniaxial slope for the charge +2 on [1 0 0] and the shift of (+2/0) from the conduction band), and their range is a median 25% of the largest size. They agree on the order of the charges' volumes.", "series_in_HSE06": {"hydrostatic_pressure": {"volume_change_%": [-1.5, 0.0, 1.5], "pressure_GPa": [2.91, 0.0, -3.05], "band_gap_eV": [5.294, 5.296, 5.311], "charge_+2": {"change_in_formation_energy_meV": [111, 0, -147], "the_same_at_the_conduction_band_meV": [106, 0, -117], "mean_distance_from_Sc_to_its_5_nearest_O_Å": [2.08, 2.089, 2.099], "mean_distance_from_Cl_to_its_1_nearest_O_Å": [1.659, 1.663, 1.665]}, "charge_0": {"change_in_formation_energy_meV": [87, 0, -143], "mean_distance_from_Sc_to_its_5_nearest_O_Å": [2.104, 2.098, 2.093], "mean_distance_from_Cl_to_its_1_nearest_Sc_Å": [2.384, 2.387, 2.389]}, "charge_-1": {"change_in_formation_energy_meV": [126, 0, -156], "mean_distance_from_Sc_to_its_5_nearest_O_Å": [2.107, 2.103, 2.099], "mean_distance_from_Cl_to_its_1_nearest_Sc_Å": [2.389, 2.392, 2.398]}, "(+2/0)_between_different_centres_above_the_valence_band_eV": [0.912, 0.924, 0.926], "(0/-1)_above_the_valence_band_eV": [5.062, 5.023, 5.011]}, "biaxial_strain_on_(0 0 1)": {"strain_%": [-2.0, -1.0, 0.0, 1.0, 2.0], "stress_GPa": [-8.19, -4.09, 0.0, 3.97, 7.74], "volume_change_per_unit_strain": 1.05, "band_gap_eV": [5.553, 5.396, 5.296, 5.226, 5.17], "rise_of_the_valence_top_beyond_its_mean_slope_meV": [-42, -12, 0, -10, -36], "charge_+2": {"change_in_formation_energy_meV": [146, 83, 0, -123, -283], "the_same_at_the_conduction_band_meV": [659, 283, 0, -263, -535], "mean_distance_from_Sc_to_its_5_nearest_O_Å": [2.085, 2.087, 2.089, 2.091, 2.092], "mean_distance_from_Cl_to_its_1_nearest_O_Å": [1.671, 1.667, 1.663, 1.658, 1.654]}, "charge_0": {"change_in_formation_energy_meV": [211, 194, 0, -187, -368], "mean_distance_from_Sc_to_its_5_nearest_O_Å": [2.071, 2.082, 2.098, 2.11, 2.119], "mean_distance_from_Cl_to_its_1_nearest_Sc_Å": [2.36, 2.358, 2.387, 2.413, 2.44]}, "charge_-1": {"change_in_formation_energy_meV": [445, 248, 0, -224, -432], "mean_distance_from_Sc_to_its_5_nearest_O_Å": [2.072, 2.09, 2.103, 2.114, 2.123], "mean_distance_from_Cl_to_its_1_nearest_Sc_Å": [2.35, 2.365, 2.392, 2.418, 2.444]}, "(+2/0)_between_different_centres_above_the_valence_band_eV": [0.957, 0.979, 0.924, 0.892, 0.882], "(0/-1)_above_the_valence_band_eV": [5.257, 5.078, 5.023, 4.986, 4.959]}, "uniaxial_stress_along_[1 0 0]": {"strain_%": [-1.0, 0.0, 1.0], "stress_GPa": [-2.3, 0.0, 2.43], "volume_change_per_unit_strain": 0.47, "band_gap_eV": [5.296, 5.296, 5.285], "charge_+2": {"change_in_formation_energy_meV": [5, 0, -12], "the_same_at_the_conduction_band_meV": [5, 0, -34], "mean_distance_from_Sc_to_its_5_nearest_O_Å": [2.09, 2.089, 2.089], "mean_distance_from_Cl_to_its_1_nearest_O_Å": [1.659, 1.663, 1.666]}, "charge_0": {"change_in_formation_energy_meV": [20, 0, -30], "mean_distance_from_Sc_to_its_5_nearest_O_Å": [2.102, 2.098, 2.095], "mean_distance_from_Cl_to_its_1_nearest_Sc_Å": [2.388, 2.387, 2.386]}, "charge_-1": {"change_in_formation_energy_meV": [65, 0, -73], "mean_distance_from_Sc_to_its_5_nearest_O_Å": [2.107, 2.103, 2.101], "mean_distance_from_Cl_to_its_1_nearest_Sc_Å": [2.393, 2.392, 2.392]}, "(+2/0)_between_different_centres_above_the_valence_band_eV": [0.931, 0.924, 0.915], "(0/-1)_above_the_valence_band_eV": [5.068, 5.023, 4.981]}}, "run_times": ["HSE06 relaxation and search for lower states of the perfect supercell, in the DFT code (144 atoms): 37 s on one H200.", "HSE06 relaxation and search for lower states, in the DFT code, 4 runs (144 atoms): 33 to 39 s each on one H100.", "HSE06 relaxations and searches for lower states under strain of the perfect supercell, in the DFT code, 2 runs (144 atoms): 54 to 107 s each on one H100.", "HSE06 relaxations and searches for lower states under strain of the perfect supercell, in the DFT code (144 atoms): 51 s on one H200.", "HSE06 relaxations and searches for lower states under strain, in the DFT code, 3 runs (144 atoms): 249 to 268 s each on one H100.", "DD-r²SCAN relaxation and search for lower states of the perfect supercell, in the DFT code (144 atoms): 49 s on one H200.", "DD-r²SCAN relaxation and search for lower states, in the DFT code, 3 runs (144 atoms): 47 to 62 s each on one H100.", "r²SCAN relaxation and search for lower states of the perfect supercell, in the DFT code (144 atoms): 147 s on 8 vCPUs (AMD EPYC).", "r²SCAN relaxation and search for lower states, in the DFT code, 3 runs (144 atoms): 333 to 571 s each on 8 vCPUs (AMD EPYC 9755)."]}